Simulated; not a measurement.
{"formula": "Sr3SbAs", "space_group": "Pmmn", "property": "band gap", "method": {"name": "HSE06, without phonons or spin–orbit coupling, but for the values that name the coupling", "program": "dft", "known_error": "In our tests on 150 semiconductors to which it gave 1 to 4 eV, HSE06 missed the measured gap by 0.3 eV on average, and was up to about 1 eV too narrow in ionic ones."}, "notes": ["The change that spin–orbit coupling makes to the gap is from HSE06 made self-consistent with it.", "In our tests on 16 gaps under 4 eV, HSE06 with the coupling was 0.2 eV narrower than measured on average, and it can be 1 eV narrower in an ionic crystal.", "Coordinates of k are in the reciprocal axes of the conventional cell."], "caution": "The crystal's structure or ground state is in some doubt; see the notes after the results.", "values": {"band_gap_eV": 1.41, "gap_type": "indirect, but nearly direct", "valence_top_at": "zone-boundary point k = (0, 0, 0.5)", "conduction_bottom_at": "Γ", "least_direct_gap_eV": 1.44, "least_direct_gap_at": "Γ", "band_gap_with_spin_orbit_eV": 1.34, "least_direct_gap_with_spin_orbit_eV": 1.36}, "structure": {"origin_choice": 2, "cell": {"a": 4.754, "b": 7.61, "c": 9.713}, "sites": [["Sr", "2a", 0.25, 0.25, 0.0696], ["Sr", "4e", 0.25, 0.0146, 0.6615], ["Sb", "2b", 0.25, 0.75, 0.1514], ["As", "2a", 0.25, 0.25, 0.393]], "relaxed_in": "r²SCAN+rVV10", "starting_structure": "a guess, made by putting other elements into another crystal's structure, and relaxing or resizing it with learned potentials"}, "ground_state": {"method": "r²SCAN+rVV10", "program": "dft", "energy_above_hull_meV_per_atom": 6, "band_gap_eV": 1.17, "band_gap_with_spin_orbit_eV": 1.11, "magnetic_order": "none"}, "notes_on_the_results": {"notes": ["The remaining notes are on the crystal's structure and ground state.", "Only estimates put some other structures of this formula higher, so one may still be lower. They rest partly on a stored DFT result in the DFT code's r²SCAN, shifted by a fit to the scale of the DFT code's r²SCAN+rVV10, and partly on a structure that a learned potential relaxed, and DFT didn't."]}, "run_times": {"this_property": ["HSE06 single point with band energies, 2 runs (10 atoms): 15 s (18 k-points, bands at 1 k-point) and 34 s (54 k-points, bands at 7 k-points) on 16 vCPUs (AMD EPYC).", "HSE06+SOC single point with band energies (10 atoms, 18 k-points, bands at 1 k-point): 99 s on 16 vCPUs (AMD EPYC).", "Together these used 39 vCPU-minutes."]}}